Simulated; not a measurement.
{"formula": "BaLa2RuO7", "space_group": "P2_1/c", "property": "orbital make-up of the electronic states", "method": {"name": "r²SCAN, with Löwdin's projections of the states", "program": "our DFT code", "known_error": "In our tests on 61 crystals, our DFT code and VASP agreed within 0.05 eV on a centre and 1 point on a share nine times in ten, but another choice of orbitals often changes a share by 10 to 60% of itself, and typically moves a centre by 0.1 eV, or by 0.3 for an early metal's d and 0.7 for a metal's p."}, "notes": ["Our DFT code projects the states on free atoms' orbitals, made orthogonal by Löwdin's method, and our own script averages over energy, so counts and shares are approximate.", "A shell's centre is the mean energy of the middle 80% of its filled states, over all its element's atoms, and its marks are the means around their 10% and 90% points. Its count includes its share of the bonds, so a formally empty shell has one too.", "What a shell has below the lowest energy that is counted, as in the 2s bands of N, O and F, is left out, so its count can be short.", "Energies are from the valence-band top, and states are counted down to −12 eV, or −17 for Ba 5p. A shell may have gaps between its marks, so its centre is a mean and needn't be a level. Weight in a distant band can pull a mark far out, and the centre too.", "The shares of the highest filled and the lowest empty state are means over any states that are degenerate with them. Those within 0.3 eV can differ, since a flatter band nearby can outweigh that state.", "The rest of the states lies in shells that aren't named, such as most elements' outer s, or in no orbital, as between the atoms. Most metals' empty p shells aren't projected on, so their neighbours' counts and shares take in part of that weight.", "The empty d shell of Ba is projected on for the shares, and not for the counts.", "The d shells of Ba and La are wide enough to take in part of the neighbours' states, so their weight in the filled states can be too high.", "The f shell of La is empty in the free atom, so its count is mixed in from other states, and its weight in the filled states depends much on the projection.", "These states are calculated without spin–orbit coupling, which would split Ba 5p.", "The remaining notes are on the crystal's structure and ground state.", "r²SCAN can choose the wrong magnetic order, or give one to a crystal that really has none."], "caution": "The crystal's structure or ground state is in some doubt; see the notes after the results.", "structure": {"cell": {"a": 8.771, "b": 5.803, "c": 12.829, "beta": 104.35}, "sites": [["Ba", "4e", 0.0132, 0.0226, 0.3629], ["La", "4e", 0.3008, 0.5166, 0.4203], ["La", "4e", 0.4326, 0.0071, 0.634], ["Ru", "4e", 0.2195, 0.0276, 0.1618], ["O", "4e", 0.0035, 0.0211, 0.154], ["O", "4e", 0.1918, 0.2416, 0.0446], ["O", "4e", 0.2042, 0.7393, 0.5641], ["O", "4e", 0.2438, 0.202, 0.7554], ["O", "4e", 0.2625, 0.6648, 0.7865], ["O", "4e", 0.442, 0.0405, 0.1741], ["O", "4e", 0.491, 0.2347, 0.4924]], "relaxed_in": "r²SCAN", "starting_structure": "a guess, made by putting other elements into another crystal's structure, and relaxing or resizing it with learned potentials"}, "values": {"filled_shells": {"Ba 5p": {"electrons_per_atom": 5.9, "centre_eV": -11.27, "lower_mark_eV": -11.6, "upper_mark_eV": -10.1}, "La 5d": {"electrons_per_atom": 1.1, "centre_eV": -2.81, "lower_mark_eV": -5.1, "upper_mark_eV": -1.3}, "La 4f": {"electrons_per_atom": 0.2, "centre_eV": -1.84, "lower_mark_eV": -3.8, "upper_mark_eV": -0.8}, "Ru 4d": {"electrons_per_atom": 5.4, "centre_eV": -4.75, "lower_mark_eV": -5.8, "upper_mark_eV": -0.6}, "O 2p": {"electrons_per_atom": 4.8, "centre_eV": -2.4, "lower_mark_eV": -5.0, "upper_mark_eV": -0.9}}, "shares_within_0.3_eV_of_the_valence_band_top_percent": {"O 2p": 55, "Ru 4d": 36, "La 5d": 3, "Ba 5d": 2, "La 4f": 1, "the rest": 4}, "shares_within_0.3_eV_of_the_conduction_band_bottom_percent": {"O 2p": 53, "Ru 4d": 39, "La 5d": 2, "Ba 5d": 2, "La 4f": 1, "the rest": 3}, "shares_of_the_highest_filled_state_percent": {"O 2p": 58, "Ru 4d": 35, "La 5d": 2, "Ba 5d": 2, "La 4f": 1, "the rest": 3}, "shares_of_the_lowest_empty_state_percent": {"O 2p": 51, "Ru 4d": 40, "La 5d": 3, "Ba 5d": 2, "La 4f": 1, "the rest": 3}}, "ground_state": {"method": "r²SCAN", "program": "our DFT code", "energy_above_hull_meV_per_atom": 0, "magnetic_order": "antiferromagnetic"}, "notes_on_the_results": {"notes": ["The highest energy at which Ba 5p holds most of the states is −10.84 eV, and the next band begins 4.80 eV above that.", "The remaining notes are on the crystal's structure and ground state.", "Without a U, the gap in r²SCAN of a compound with moments on an open d shell can be several times too narrow.", "The ground state leaves out spin–orbit coupling, which is strong on Ru, and can change or remove the moments, and with them the order and any gap."]}, "run_times": {"this_property": ["Our DFT code, r²SCAN single point with density of states, 2 runs (88 atoms, 36 k-points, 252-point k-mesh for the density of states, spin-polarised): 33 min each on 16 vCPUs (AMD EPYC).", "Of these, the runs added for the analysis of the shells (methods run: r²SCAN) used 8.7 vCPU-hours.", "Of these, the runs added for the analysis of the band edges (methods run: r²SCAN) used 8.9 vCPU-hours.", "A calculation may also rest on runs that weren't added for it."]}}